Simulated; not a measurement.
{"title": "Ordered monolayers of R–C≡CH (R = octadecyl) on bare RuAl(110)", "method": "Plane-wave PAW DFT in VASP 6.6.1, at 0 K with no vibrations. rev-vdW-DF2 relaxed the structures, and r²SCAN+rVV10, optB88-vdW and BEEF-vdW are single points on those. The three vdW-DFs use VASP's recommended PAW datasets at 500 eV, and r²SCAN+rVV10 harder ones at 600 eV. The single points have real-space projectors, a dipole correction and on a metal a finer mesh of k-points than the relaxations. Smearing is Gaussian, of 0.15 eV on a metal and otherwise 0.03, and energies are extrapolated to none. At each density, rigid molecules with extended chains were packed from random starts, the learned potential PET-MAD-S with D3 relaxed and varied the best of those, and DFT relaxed the lowest few. The free molecule is the lowest of up to four conformers, with its chain extended.", "known_errors": "This kind of calculation missed our marks against measured monolayers, each of which was compared at its measured density, or else at the one with the lowest energy per molecule. For 33 layers the change of work function was off by 0.5 to 0.6 eV (69 to 87%, by the functional), mostly too negative, which is about as poor as guessing one value. Only 8 of those were measured from a clean face, and there rev-vdW-DF2 was off by 0.4 eV (56%). The tilts of 22 were off by 23° (109%), mostly too large. The thicknesses of 13 were off by 18%, and the densities of 18 by 19%, both mostly too small. The energies are unchecked. A second, harder search of 55 random layers found a packing over 0.1 eV lower for 3 of them, by up to 0.3 eV (16%). It moved their changes of work function, which depend strongly on the packing, by about 0.14 eV (12%) on average, and by up to 1.6 eV. Finer k-points moved 16 layers' energies by at most 0.02 eV (0.3% on average). The layer is a perfect crystal with at most three molecules in its cell, on a flat face. So small a cell can space the heads unevenly, which overstates a layer's crowding. A real layer has disordered chains, domains and pinholes, and may rebuild the face, as thiolates do on Cu, Ag and Au by binding adatoms. The search started from the stated form of the head, with acidic protons free to move, so another form may be lower. No barrier to forming the layer, or to its falling apart, was calculated. The energies leave out the entropy that a gas loses on binding, and any solvent, so they don't by themselves say which density forms. ", "face": {"name": "bare RuAl(110)", "made": "The slab was cut from the bulk crystal, with 4 atomic layers. The lowest 2 are held at the bulk's places. It keeps the lattice constants of r²SCAN+rVV10, and was relaxed again in each layer's own cell.", "caveat": "In r²SCAN+rVV10 this slab is slightly lower with weak magnetic moments, which may be an artefact of the functional."}, "molecule": {"formula": "C₂₀H₃₈", "smiles": "C#CCCCCCCCCCCCCCCCCCC", "R": "octadecyl"}, "equation": "R–C≡CH → RCC* + ½ H₂", "notation": "* marks what is on the face, and a negative energy is downhill from the clean face and the gas. A tilt is from the face's normal, and the thickness runs from the clean face's highest atom to each molecule's highest, both other than H, and is averaged over the cell's molecules. The change of work function is that of the vacuum level over the face, against that under the slab.", "layers": [{"molecules_per_nm²": 5.32, "area_per_molecule_Å²": 18.8, "molecules_in_the_cell": 2, "k_points": "6×8", "energy_of_the_equation_per_molecule_eV": {"rev-vdW-DF2": -3.53, "r²SCAN+rVV10": -3.72, "optB88-vdW": -4.0, "BEEF-vdW": -2.66}, "energy_per_area_in_rev-vdW-DF2_eV_per_nm²": -18.8, "change_of_work_function_eV": {"rev-vdW-DF2": -1.23, "r²SCAN+rVV10": -1.27, "optB88-vdW": -1.18, "BEEF-vdW": -1.12}, "work_function_of_the_clean_slab_eV": {"rev-vdW-DF2": 4.96, "r²SCAN+rVV10": 4.81, "optB88-vdW": 4.91, "BEEF-vdW": 4.91}, "tilt_of_each_tail_degrees": [25, 24], "thickness_Å": 22.9, "gauche_bonds_within_the_cell's_tails": 0, "each_molecule's_bonds_to_the_face_Å": ["C–Ru 1.98, C–Ru 2.08, C–Ru 2.11, C–Al 2.33", "C–Al 1.97, C–Ru 2.10, C–Ru 2.17, C–Ru 2.19, C–Ru 2.22, C–Al 2.32"], "packings_relaxed_with_the_potential": 80, "DFT's_other_packings_above_it_eV_per_molecule": [0.11, 0.14]}, {"molecules_per_nm²": 3.99, "area_per_molecule_Å²": 25.1, "molecules_in_the_cell": 1, "k_points": "9×9", "energy_of_the_equation_per_molecule_eV": {"rev-vdW-DF2": -3.7, "r²SCAN+rVV10": -3.91, "optB88-vdW": -4.15, "BEEF-vdW": -2.83}, "energy_per_area_in_rev-vdW-DF2_eV_per_nm²": -14.8, "change_of_work_function_eV": {"rev-vdW-DF2": -0.73, "r²SCAN+rVV10": -0.76, "optB88-vdW": -0.69, "BEEF-vdW": -0.64}, "work_function_of_the_clean_slab_eV": {"rev-vdW-DF2": 4.97, "r²SCAN+rVV10": 4.81, "optB88-vdW": 4.92, "BEEF-vdW": 4.91}, "tilt_of_each_tail_degrees": [46], "thickness_Å": 18.0, "gauche_bonds_within_the_cell's_tails": 0, "each_molecule's_bonds_to_the_face_Å": ["C–Al 1.92, C–Ru 2.13, C–Ru 2.14, C–Al 2.17, C–Ru 2.21, C–Ru 2.22"], "packings_relaxed_with_the_potential": 61, "DFT's_other_packings_above_it_eV_per_molecule": [0.14]}, {"molecules_per_nm²": 3.19, "area_per_molecule_Å²": 31.3, "molecules_in_the_cell": 2, "k_points": "5×6", "energy_of_the_equation_per_molecule_eV": {"rev-vdW-DF2": -3.59, "r²SCAN+rVV10": -3.8, "optB88-vdW": -4.04, "BEEF-vdW": -2.6}, "energy_per_area_in_rev-vdW-DF2_eV_per_nm²": -11.5, "change_of_work_function_eV": {"rev-vdW-DF2": -1.12, "r²SCAN+rVV10": -1.17, "optB88-vdW": -1.08, "BEEF-vdW": -1.03}, "work_function_of_the_clean_slab_eV": {"rev-vdW-DF2": 4.97, "r²SCAN+rVV10": 4.82, "optB88-vdW": 4.92, "BEEF-vdW": 4.92}, "tilt_of_each_tail_degrees": [59, 58], "thickness_Å": 14.3, "gauche_bonds_within_the_cell's_tails": 0, "each_molecule's_bonds_to_the_face_Å": ["C–Ru 1.97, C–Ru 2.02, C–Ru 2.15, C–Al 2.24", "C–Ru 1.93, C–Ru 2.05, C–Ru 2.15, C–Al 2.32"], "packings_relaxed_with_the_potential": 80, "DFT's_other_packings_above_it_eV_per_molecule": [0.03, 0.06]}], "between_the_densities": {"molecules_per_nm²_with_the_lowest_energy_per_molecule": {"rev-vdW-DF2": 3.99, "r²SCAN+rVV10": 3.99, "optB88-vdW": 3.99, "BEEF-vdW": 3.99}, "one_density_is_within_0.05_eV_of_the_lowest_in_every_method": true, "energy_of_each_added_molecule_eV": {"from 3.19 to 3.99 per nm²": {"rev-vdW-DF2": -4.1, "r²SCAN+rVV10": -4.4, "optB88-vdW": -4.6, "BEEF-vdW": -3.8}, "from 3.99 to 5.32 per nm²": {"rev-vdW-DF2": -3.0, "r²SCAN+rVV10": -3.1, "optB88-vdW": -3.5, "BEEF-vdW": -2.1}}, "note": "An added molecule's energy is a small difference between two layers, which magnifies their errors several times."}, "structure_of_one_layer": {"molecules_per_nm²": 5.32, "cell_Å": [[-5.954, 4.21, 0.0], [-2.977, -4.21, 0.0], [0.0, 0.0, 48.0]], "atoms_Å": ["Ru -2.98 2.10 1.00 held", "Al -1.49 0.00 1.00 held", "Ru -2.98 0.00 3.10 held", "Al -4.47 -2.10 3.10 held", "Ru -2.99 2.13 5.26", "Al -4.45 -0.00 5.21", "Ru -6.00 -0.02 7.57", "Al -4.44 2.11 7.40", "Ru -2.98 -2.10 1.00 held", "Al -7.44 0.00 1.00 held", "Ru 0.00 0.00 3.10 held", "Al -1.49 -2.10 3.10 held", "Ru -3.00 -2.13 5.21", "Al -1.51 -0.01 5.16", "Ru -3.05 -0.08 7.37", "Al -4.49 -2.19 7.29", "Ru -5.95 2.10 1.00 held", "Al -4.47 0.00 1.00 held", "Ru -5.95 0.00 3.10 held", "Al -4.47 2.10 3.10 held", "Ru -5.93 2.10 5.26", "Al -7.43 0.02 5.20", "Ru -3.01 -4.22 7.37", "Al -1.51 -2.08 7.26", "C -4.51 3.93 8.85", "C -5.70 3.75 9.38", "C -6.54 3.28 10.49", "C -5.88 3.10 11.86", "C -6.93 2.62 12.86", "C -6.41 2.35 14.27", "C -7.51 1.87 15.20", "C -7.03 1.53 16.61", "C -8.15 1.02 17.51", "C -7.67 0.64 18.91", "C -8.79 0.12 19.81", "C -8.31 -0.28 21.20", "C -9.43 -0.82 22.09", "C -8.95 -1.22 23.48", "C -10.07 -1.76 24.38", "C -9.59 -2.16 25.77", "C -10.71 -2.68 26.66", "C -10.25 -3.06 28.07", "C -11.39 -3.57 28.96", "C -10.94 -3.91 30.38", "H -6.96 2.30 10.17", "H -7.42 3.94 10.57", "H -5.06 2.38 11.78", "H -5.45 4.06 12.20", "H -7.39 1.69 12.46", "H -7.75 3.36 12.91", "H -5.95 3.27 14.68", "H -5.60 1.59 14.22", "H -7.99 0.97 14.76", "H -8.31 2.64 15.26", "H -6.23 0.77 16.55", "H -6.56 2.42 17.07", "H -8.62 0.14 17.04", "H -8.94 1.79 17.59", "H -7.20 1.52 19.39", "H -6.87 -0.12 18.83", "H -9.58 0.88 19.89", "H -9.26 -0.76 19.32", "H -7.84 0.59 21.69", "H -7.51 -1.05 21.11", "H -9.90 -1.69 21.60", "H -10.22 -0.05 22.19", "H -8.47 -0.35 23.98", "H -8.15 -1.99 23.39", "H -10.86 -0.99 24.47", "H -10.54 -2.63 23.88", "H -8.80 -2.93 25.68", "H -9.11 -1.29 26.26", "H -11.51 -1.92 26.73", "H -11.18 -3.56 26.18", "H -9.46 -3.84 28.01", "H -9.78 -2.19 28.55", "H -11.84 -4.46 28.49", "H -12.19 -2.80 28.99", "H -10.15 -4.68 30.37", "H -10.53 -3.02 30.89", "H -11.78 -4.29 30.99", "C -4.37 0.72 8.79", "C -4.41 -0.62 9.00", "C -4.45 -1.50 10.22", "C -4.97 -0.87 11.51", "C -5.04 -1.93 12.61", "C -5.48 -1.46 14.00", "C -5.56 -2.63 14.98", "C -6.04 -2.26 16.39", "C -6.15 -3.48 17.32", "C -6.65 -3.16 18.72", "C -6.77 -4.39 19.62", "C -7.29 -4.08 21.03", "C -7.41 -5.32 21.92", "C -7.94 -5.01 23.32", "C -8.05 -6.25 24.21", "C -8.58 -5.95 25.61", "C -8.69 -7.20 26.49", "C -9.19 -6.91 27.91", "C -9.30 -8.17 28.77", "C -9.75 -7.88 30.20", "H -3.42 -1.88 10.39", "H -5.05 -2.40 10.00", "H -4.32 -0.03 11.82", "H -5.98 -0.43 11.33", "H -4.04 -2.41 12.70", "H -5.72 -2.74 12.27", "H -6.46 -0.96 13.93", "H -4.77 -0.71 14.38", "H -4.57 -3.12 15.05", "H -6.25 -3.40 14.56", "H -5.35 -1.53 16.84", "H -7.03 -1.76 16.33", "H -5.16 -3.97 17.39", "H -6.82 -4.22 16.85", "H -7.64 -2.66 18.65", "H -5.98 -2.42 19.20", "H -7.44 -5.13 19.14", "H -5.78 -4.88 19.70", "H -8.28 -3.59 20.95", "H -6.62 -3.34 21.51", "H -6.42 -5.81 22.00", "H -8.07 -6.05 21.43", "H -8.93 -4.52 23.24", "H -7.27 -4.28 23.81", "H -8.72 -6.99 23.72", "H -7.06 -6.74 24.29", "H -7.91 -5.22 26.10", "H -9.57 -5.47 25.54", "H -9.36 -7.93 26.01", "H -7.70 -7.69 26.56", "H -8.51 -6.19 28.40", "H -10.18 -6.41 27.86", "H -8.32 -8.69 28.78", "H -10.01 -8.87 28.29", "H -9.03 -7.22 30.72", "H -10.73 -7.39 30.23", "H -9.83 -8.81 30.80"]}, "run_times": ["rev-vdW-DF2 relaxation of a molecule in VASP, with the learned potential PET-MAD-S choosing the steps (58 atoms): 592 s on 32 vCPUs (AMD EPYC).", "single points of a molecule in VASP, in rev-vdW-DF2, optB88-vdW, BEEF-vdW (58 atoms): 453 s on 32 vCPUs (Intel Xeon).", "single points of a molecule in VASP, in r²SCAN+rVV10 (58 atoms): 410 s on 32 vCPUs (AMD EPYC).", "rev-vdW-DF2 relaxation of a molecule in VASP, with the learned potential PET-MAD-S choosing the steps (2 atoms): 160 s on 8 vCPUs (AMD EPYC).", "single points of a molecule in VASP, in rev-vdW-DF2, optB88-vdW, BEEF-vdW (2 atoms): 206 s on 8 vCPUs (AMD EPYC).", "single points of a molecule in VASP, in r²SCAN+rVV10 (2 atoms): 183 s on 8 vCPUs (AMD EPYC).", "search over packings with the learned potential PET-MAD-S and D3, 2 runs (138 to 154 atoms): 664 to 1,121 s each on 32 vCPUs (AMD EPYC).", "rev-vdW-DF2 relaxation in VASP, with the learned potential PET-MAD-S choosing the steps, 10 runs (73 to 154 atoms): 1,098 to 9,894 s each on 32 vCPUs (AMD EPYC, Intel Xeon).", "rev-vdW-DF2 relaxation in VASP, with the learned potential PET-MAD-S choosing the steps, 9 runs (16 to 40 atoms): 696 to 2,867 s each on 16 vCPUs (AMD EPYC).", "single points in VASP, in rev-vdW-DF2, optB88-vdW, BEEF-vdW, 5 runs (73 to 154 atoms): 1,883 to 10,590 s each on 32 vCPUs (AMD EPYC, Intel Xeon).", "single points in VASP, in rev-vdW-DF2, optB88-vdW, BEEF-vdW, 5 runs (16 to 40 atoms): 1,854 to 3,930 s each on 16 vCPUs (AMD EPYC).", "single points in VASP, in r²SCAN+rVV10, 6 runs (16 to 154 atoms): 1,686 to 12,042 s each on 32 vCPUs (AMD EPYC, Intel Xeon).", "single points in VASP, in rev-vdW-DF2, with spin, 3 runs (73 to 154 atoms): 827 to 2,036 s each on 32 vCPUs (AMD EPYC).", "search over packings with the learned potential PET-MAD-S and D3 (73 atoms): 503 s on 16 vCPUs (AMD EPYC)."]}